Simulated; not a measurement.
{"reaction": "AlF3 + Zn(C2H5)2 → Al(C2H5)F2 + Zn(C2H5)F", "what": "Exchange of ligands in the gas: F on Al changes places with C2H5 on the Zn of Zn(C2H5)2.", "about": "One reaction of two uncharged molecules in the gas. The first is a precursor for atomic layer or chemical vapour deposition, a fragment of one or the product of its earlier exchanges, and the other a co-reactant, etchant, by-product or radical that it may meet. Such reactions run where doses overlap, and are only analogues of those on a surface. The reaction was listed by rule, so the same pair may react faster in another way, and its molecules may never have been made. Each is taken as a monomer, though some, such as BH3 and many of Al's, dimerise. Formulas show which atoms are joined, and no multiple bonds.", "method": {"program": "PySCF 2.15.1, in Gaussian basis sets with density fitting. Elements beyond Kr have scalar-relativistic core potentials, and lighter ones no relativity.", "search": "The learned potential OrbMol-v2 searched each molecule's shapes, conformers and spins. It sought the path from random guesses with the bonds half made, and by drawing the free molecules together, and followed each saddle down on both sides. Isomers of one complex are taken to interconvert freely.", "structures": "The lowest few forms of each molecule and the lowest path's saddles were relaxed in ωB97X-D3(BJ), in def2-TZVP with def2-SVP on C and H. So were that path's intermediates, and the reactants' complex and the deepest one where the potential binds them by over 34 kJ/mol, in one whole spin. That functional also gave the harmonic vibrations (by finite differences), the dipoles, the Mayer bond orders and the Hirshfeld charges, whose free atoms are spherical, spin-restricted Hartree–Fock ones.", "energies": "Single points on those structures in def2-TZVPD, with no counterpoise correction. ωB97M-V is the main method, and each molecule has the spin that is lowest in it. Open shells are unrestricted, and so is a singlet saddle, pair's complex or molecule with a partly filled d shell, where ωB97X-D3(BJ) finds that lower. Those states were tested for stability only in that functional, from which the others start. The d⁰ molecules of Cr, Ru and Os were tested too, unless a doubt says otherwise, but are taken as open shells only where all four functionals prefer that by 8 kJ/mol or more, since exact exchange favours it. Other singlet molecules are restricted and untested. r²SCAN has no exact exchange, and usually puts barriers too low. Spin–orbit coupling is left out, but for the levels of free O, OH and halogen atoms, which are from separate first-order PBE0 runs in our DFT code.", "CCSD(T)": "On restricted Hartree–Fock orbitals with a frozen core, in def2-TZVPP, plus MP2's change on going to def2-QZVPP. It isn't extrapolated to a complete basis. Transition metals' outer s and p shells, and the d shells of Ga to Br and In to I, are correlated in these valence bases with no counterpoise correction, which overbinds their saddles and complexes (by up to 26 kJ/mol, or 39%, in a few tests in MP2).", "thermal_terms": "Ideal gases at 1 bar, of rigid rotors with unscaled harmonic vibrations, each in one conformer. The entropy of modes under about 100 cm⁻¹ is damped by Grimme's formula. All the methods share these terms.", "rates": "Transition-state theory from the free reactants over each saddle, with Eckart's tunnelling. That is in series with their meeting, as hard spheres 5 Å across, and with the products' parting, by detailed balance with such a meeting (or for a single product, with its falling apart at kT/h). They're forward rates, in the limit of high pressure, with any complex in a steady state. An error of 10 kJ/mol changes one eightfold at 300 °C. The shared entropies' error can be tenfold too, and isn't in the spread."}, "known_errors": ["Against measurements on small molecules, ωB97M-V missed three of our five marks. Its reaction enthalpies are off by 7 kJ/mol on average (8%) in 27 cases with no transition metal, which passed, and by 20 (24%) in 14 with one, which missed. Its 16 rates of abstraction are off threefold on average, which passed. Its 12 other rates are off twentyfold, and their changes between like cases by 106%, which missed. The worst are its only two of transition metals: Ti(NMe2)4 with NH3 is ten million times too slow, for no known reason, and Fe(CO)4 with H2, which changes spin, 20,000 times too fast. Its 20 activation energies are off by 7 kJ/mol (42%), which missed. In that order CCSD(T), which lacks that Ti case, is off by 6%, 16%, elevenfold, eightfold and 21%. Four more cases have no calculated rate. Nearly all the rates are of silanes and germanes, and none is of Mo, W, Ru, Rh or Ir, nor of an exchange between centres, a silylation, an addition to an oxo or a transfer of O.", "In 47 random cases with a rate, most of them small, a separate search from other random starts gave one over ten times higher in 1 (2%), by 300,000 times, and over ten times lower in 2.", "DFT refines only the potential's lowest saddle for a stage, unless that fails. "], "molecules": {"AlF3": {"spin": "singlet", "reacting_bonds": ["Al–F 1.64 Å, order 1.15"], "charges_e": ["Al +0.86"], "dipole_D": 0.0, "symmetry_number": 6}, "Zn(C2H5)2": {"spin": "singlet", "reacting_bonds": ["Zn–C 1.96 Å, order 0.97"], "charges_e": ["Zn +0.48"], "dipole_D": 0.13, "symmetry_number": 2}, "Al(C2H5)F2": {"spin": "singlet", "reacting_bonds": ["Al–C 1.93 Å, order 1.09"], "charges_e": ["Al +0.72"], "dipole_D": 2.34, "symmetry_number": 1}, "Zn(C2H5)F": {"spin": "singlet", "reacting_bonds": ["Zn–F 1.76 Å, order 0.79"], "charges_e": ["Zn +0.56"], "dipole_D": 2.9, "symmetry_number": 1}}, "reaction_enthalpy_at_298_K_kJ_mol": {"ωB97M-V": 47.9, "PW6B95-D3(BJ)": 46.8, "PBE0-D3(BJ)": 46.2, "r²SCAN-D4": 49.5, "CCSD(T)": 65.8, "range": "19.6 kJ/mol, 38% of their mean size", "signs": "agree"}, "of_which_zero_point_kJ_mol": 0.6, "reaction_entropy_at_298_K_J_mol_K": 12.0, "ωB97M-V_reaction_free_energy_at_1_bar_kJ_mol": {"100 °C": 43.3, "200 °C": 42.0, "300 °C": 40.7, "400 °C": 39.3}, "paths": [{"whole_spin": "singlet", "tries": 88, "path": "The lowest found. A lower one may exist.", "stages": [{"saddle_between": "an intermediate with both the old and the new bonds and the products' complex, by descents in DFT", "imaginary_mode_cm-1": "69i", "enthalpy_over_the_free_reactants_at_298_K_kJ_mol": {"ωB97M-V": -92.8, "PW6B95-D3(BJ)": -99.9, "PBE0-D3(BJ)": -92.6, "r²SCAN-D4": -99.2, "CCSD(T)": -87.7, "range": "12.2 kJ/mol, 13% of their mean size", "signs": "agree"}, "of_which_zero_point_kJ_mol": 3.2, "entropy_at_298_K_J_mol_K": -169.7, "parting": ["Al–F 1.73 Å, order 0.78", "Zn–C 2.39 Å, order 0.32"], "forming": ["Al–C 2.01 Å, order 0.77", "Zn–F 2.18 Å, order 0.24"], "other_bonds_between_the_two": ["F–Zn 2.19 Å, order 0.23"], "charge_on_the_first_reactants_atoms_e": -0.28, "structure_Å": "Al 0.00 0.00 0.00; F -1.30 0.87 0.74; F -0.72 -1.55 0.27; F 0.53 0.40 -1.51; Zn -0.86 -0.63 2.25; C 1.31 0.04 1.52; H 1.09 0.32 2.58; H 1.83 0.96 1.19; C 2.28 -1.16 1.50; H 1.80 -2.07 1.90; H 2.60 -1.40 0.48; H 3.19 -0.97 2.10; C -1.65 -1.27 3.92; H -2.24 -0.44 4.34; H -0.84 -1.46 4.63; C -2.52 -2.52 3.74; H -3.36 -2.35 3.05; H -2.96 -2.85 4.70; H -1.95 -3.37 3.34"}], "lowest_complexes_found": [{"what": "the products' complex", "enthalpy_over_the_free_reactants_at_298_K_kJ_mol": {"ωB97M-V": -132.4, "PW6B95-D3(BJ)": -133.8, "PBE0-D3(BJ)": -129.7, "r²SCAN-D4": -134.6, "range": "4.9 kJ/mol, 4% of their mean size", "signs": "agree"}, "entropy_at_298_K_J_mol_K": -159.1, "parting": ["Al–F 1.79 Å, order 0.63", "Zn–C 4.20 Å, order 0.00"], "forming": ["Al–C 1.94 Å, order 1.05", "Zn–F 1.99 Å, order 0.35"], "other_bonds_between_the_two": ["F–Zn 2.00 Å, order 0.34"], "charge_on_the_first_reactants_atoms_e": -0.26}, {"what": "the reactants' complex", "enthalpy_over_the_free_reactants_at_298_K_kJ_mol": {"ωB97M-V": -55.4, "PW6B95-D3(BJ)": -60.2, "PBE0-D3(BJ)": -53.6, "r²SCAN-D4": -62.1, "range": "8.5 kJ/mol, 15% of their mean size", "signs": "agree"}, "entropy_at_298_K_J_mol_K": -174.5, "parting": ["Al–F 1.66 Å, order 1.03", "Zn–C 1.99 Å, order 0.88"], "forming": ["Al–C 2.93 Å, order 0.05", "Zn–F 2.66 Å, order 0.07"], "other_bonds_between_the_two": ["Al–C 2.30 Å, order 0.33", "Al–H 2.06 Å, order 0.13", "Al–H 2.06 Å, order 0.13"], "charge_on_the_first_reactants_atoms_e": -0.22}]}], "rates": {"°C": [100, 200, 300, 400], "log10_rate_constant_cm3_per_molecule_and_s": {"ωB97M-V": [-15.6, -14.1, -13.1, -12.4], "PW6B95-D3(BJ)": [-15.4, -14.0, -13.0, -12.3], "PBE0-D3(BJ)": [-15.3, -13.9, -13.0, -12.3], "r²SCAN-D4": [-15.8, -14.3, -13.3, -12.6], "CCSD(T)": [-18.1, -16.1, -14.8, -13.8], "range": [2.8, 2.2, 1.8, 1.5]}, "ωB97M-V_log10_chance_per_collision": [-6.1, -4.6, -3.7, -3.1], "ωB97M-V_limited_at_300_°C_by": "the products' parting, so this is only a ceiling, and the need to line up can make the real rate far lower", "ωB97M-V_tunnelling_factor_at_the_highest_saddle": [1.0, 1.0, 1.0, 1.0]}, "doubts": ["Some of these results are doubtful; see the notes after them."], "notes_on_the_results": {"doubts": ["In DFT the singlet path stops at an intermediate, and the rest of the way wasn't followed, so a higher saddle may have been missed.", "Its highest saddle lies below the free reactants in electronic energy, where transition-state theory overstates the rate.", "At 100 °C and 1 bar a complex's free energy in ωB97M-V is 72 kJ/mol under both the free reactants' and the products'. So once collisions have cooled it the pair can be held there, and the products may come far more slowly than this rate, which counts only free reactants."]}, "run_times": ["search over shapes, conformers and spins, with the learned potential OrbMol-v2, 4 runs (4 to 15 atoms): 13 to 31 s each on 4 vCPUs (AMD EPYC).", "ωB97X-D3(BJ) relaxations and vibrations, and single points in four functionals, in PySCF, 2 runs (4 to 9 atoms): 55 to 162 s each on 4 vCPUs (AMD EPYC).", "ωB97X-D3(BJ) relaxations and vibrations, and single points in four functionals, in PySCF, 2 runs (10 to 15 atoms): 126 to 303 s each on 8 vCPUs (AMD EPYC).", "search for a reaction's path, with the learned potential OrbMol-v2 (19 atoms): 277 s on 16 vCPUs (Intel Xeon).", "ωB97X-D3(BJ) single points along a path, and a saddle search from its top, in PySCF (19 atoms): 4,824 s on 8 vCPUs (AMD EPYC).", "ωB97X-D3(BJ) relaxation of a complex, its vibrations, and single points in four functionals, in PySCF, 2 runs (19 atoms): 1,000 to 1,518 s each on 8 vCPUs (AMD EPYC).", "CCSD(T) in a triple-zeta basis, and MP2 in that and a quadruple-zeta one, in PySCF (19 atoms): 6,843 s on 32 vCPUs (AMD EPYC).", "CCSD(T) in a triple-zeta basis, and MP2 in that and a quadruple-zeta one, in PySCF (4 atoms): 43 s on 4 vCPUs (AMD EPYC).", "CCSD(T) in a triple-zeta basis, and MP2 in that and a quadruple-zeta one, in PySCF (15 atoms): 1,568 s on 16 vCPUs (AMD EPYC).", "CCSD(T) in a triple-zeta basis, and MP2 in that and a quadruple-zeta one, in PySCF, 2 runs (9 to 10 atoms): 226 to 430 s each on 8 vCPUs (AMD EPYC)."]}